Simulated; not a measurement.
{"material": "Pm-3n Mo₃Si(100) on P4₂/mnm MnF₂(100)", "family": "metals on semiconductors and insulators", "design": {"substrate": "MnF2", "film": "Mo3Si", "fit": 1}, "method": "One abrupt interface between two stoichiometric slabs in vacuum, at 0 K, with the film strained to the substrate. Indices are on the axes of each space group's standard setting. Each crystal was relaxed beforehand in r²SCAN+rVV10 in VASP. The learned potential PET-MAD ranked its faces and endings, and with D3 chose the arrangement, and but for magnetic metals and some other magnets set the film's thinning and inner displacements and each slab's far face, which DFT holds as they are. r²SCAN+rVV10 in our DFT code (PAW, 480 eV, dipole correction) relaxed up to 6 Å on each side of the interface, and the same atoms of each slab alone, for up to three pairs of endings. The values are those of the pair with the highest work of separation less the cost of its two cuts, which is the potential's less what the bare slabs gain in DFT. Band edges are those of the unstrained bulk crystals in HSE06, plus any spin–orbit shift from r²SCAN in VASP, lined up by the atoms' potentials in each slab's middle, and followed to the interface along any field there.", "check_against_measurements": {"summary": "The barriers were compared with published measurements on 249 pairs, whatever face was measured and with a pair's two barriers related by its measured gap, and were 0.45 eV off for electrons and 0.53 for holes (root mean square), with the largest misses on wide gaps. Their differences between two substrates under one metal beat predicting none, though for electrons only narrowly without the gaps of over 5 eV, but those between two metals on one substrate didn't: they were 0.44 eV off against 0.38, though 70% of those measured at 0.2 eV or more had the right sign. The works were compared with those of 62 pairs, mostly from liquid drops on ceramics or glass and then raised by 28% (the median by which the solid metals' calculated surface energies exceed their liquids' measured surface tensions), and were 0.76 J/m² too high on average, most of all on nitrides, SiC and diamond, and their differences were worse than predicting none (1.04 against 0.54 J/m²). The dipole is unchecked. Where two metals' barriers were calculated to differ by 0.65 eV or more, the measured difference was typically a third of that, so a ranking of metals is the calculation's, and may not hold in real contacts. The 25 electron barriers that were calculated at 0.6 eV or less, with 1.5 eV or more for holes, were 0.5 eV too low on average. About a fifth of the library was added after this comparison: most of its magnets, ordered alloys and semimetals, every crystal of over 24 atoms, and those with Pr, Nd or a noble gas. Eleven electron barriers with those metals, seven of them Cr's, were then 0.77 eV off, or 0.43 without Cr on BN, which was 2.2 eV too low. Three more were stopped unfinished.", "properties": {"electron barrier": {"bar": "missed, with an error in a change of substrate of 0.63 eV, against a bar of 0.40 and 1.31 for predicting no change", "least_change_taken_as_resolved": "0.65 eV"}, "hole barrier": {"bar": "missed, with an error in a change of substrate of 0.80 eV, against a bar of 0.40 and 1.71 for predicting no change", "least_change_taken_as_resolved": "0.8 eV"}}, "failed": {"a barrier's change between two metals on one substrate": "an error of 0.44 eV, against a bar of 0.40 and 0.38 for predicting no change", "work of separation": "an error in a change of 1.04 J/m², against a bar of 0.45 and 0.54 for predicting no change"}}, "known_limit": "Against measurements of liquid metals on crystals with a gap, this method's works of separation did worse than predicting no change. They are those of ideal, clean faces, and can be many times the measured ones, above all on diamond, SiC and nitrides.", "warnings": ["HSE06 can miss a magnet's gap by over 1 eV. It makes those of iron(III)'s and chromium(III)'s oxides too wide, and those of manganese(II)'s compounds too narrow.", "Nothing tests how far the two crystals would react in time, or whether this interface could be grown. Other faces, endings or oxygen contents can give very different values."], "substrate": {"formula": "MnF2", "space_group": "P4_2/mnm", "lattice_lengths_A": [4.835, 4.835, 3.29], "face": "(100)", "cells_in_the_ending": 1, "outer_planes_before_relaxing": "F, Mn at 0.9 Å, F at 1.9 Å, F at 2.4 Å", "on_the_relaxed_bare_face": "each element's outermost atom lies at a depth of 0.0 Å for F and 0.9 Å for Mn", "space_group_note": "The group is that without the spins. The cell was relaxed in a magnetic order of lower symmetry.", "hse06_gap_eV": 4.82, "r2scan_rvv10_gap_without_spin_orbit_coupling_eV": 2.88, "spin_orbit_coupling_included": false, "bare_ionisation_energy_eV": 7.56, "bare_electron_affinity_eV": 2.74}, "film": {"formula": "Mo3Si", "space_group": "Pm-3n", "lattice_lengths_A": [4.884, 4.884, 4.884], "face": "(100)", "cells_in_the_ending": 1, "outer_planes_before_relaxing": "Mo, Mo₂Si at 1.2 Å, Mo at 2.4 Å", "on_the_relaxed_bare_face": "each element's outermost atom lies at a depth of 0.0 Å for Mo and 1.0 Å for Si", "note": "The lattice lengths are the unstrained crystal's, and the bare levels the strained film's.", "bare_work_function_eV": 4.09}, "fit": "2 cells of Mo₃Si(100) on 3 of MnF₂(100), with [010] along [010], in 47.7 Å² and 112 atoms; the film is strained by +1.0% and −1.0% in the plane and +0.2% along its normal", "values": {"electron_barrier_eV": 2.75, "hole_barrier_eV": 2.06, "work_of_separation_J_per_m2": 1.32, "shortest_distance_across_A": 2.08, "interface_dipole_eV": -1.41}, "standard_errors": {}, "definitions": {"electron_barrier_eV": "The substrate's conduction edge less the Fermi level.", "hole_barrier_eV": "The Fermi level less the substrate's valence edge.", "work_of_separation_J_per_m2": "The energy to part the interface into two relaxed slabs, with the film still strained.", "shortest_distance_across_A": "The shortest distance between an atom of the substrate and one of the film.", "interface_dipole_eV": "How far joining raises the film's levels against the substrate's, from where a common vacuum level puts them."}, "search": ["the learned potential PET-MAD, with D3's dispersion, relaxed 32 placings of 2 pairs of endings, and has a work of separation of 1.11 J/m² for this one", "MnF₂ ends, before relaxing and in one cell of its face, in F, Mn at 0.9 Å, F at 1.9 Å, F at 2.4 Å", "Mo₃Si ends, before relaxing and in one cell of its face, in Mo, Mo₂Si at 1.2 Å, Mo at 2.4 Å", "the potential has no spin, and was given Zn in place of Mn", "in the search, magnetic MnF₂ kept its bulk's structure throughout"], "other_endings": ["in the same DFT with Mo₃Si ending in Mo₂Si, Mo at 1.2 Å, Mo₂Si at 2.4 Å, which ranks 0.18 J/m² behind: electron barrier 2.39 eV, hole barrier 2.43 eV, dipole −0.40 eV and work of separation 1.07 J/m², with a bare work function of 4.73 eV for Mo₃Si and Mo–F nearest across (its joined cell's furthest atom, of F, moved 0.95 Å)"], "bonding": "shortest distance across 2.08 Å (Mo–F, the film's atom first); contacts within 1.17 times their covalent radii and 0.7 Å of both atoms' shortest: Mo–F 10.5 per nm² at 2.08–2.43 Å, Si–Mn 4.2 per nm² at 2.84–2.85 Å, Mo–Mn 8.4 per nm² at 2.87–3.21 Å", "magnetism": ["bulk MnF₂ is antiferromagnetic, with 4.6 µB on Mn, which came lowest from 7 collinear starts in VASP's r²SCAN before it was relaxed, by 15 meV for each magnetic atom; longer and non-collinear orders weren't tried, and the real crystal's may differ", "in our DFT code's spheres, which differ from VASP's, its magnetic atoms nearest the interface have 4.0 to 4.1 µB on Mn, against 4.1 µB on Mn at the bare face; inside the slab they have 4.2 µB on Mn", "MnF₂'s cells are counted as magnetic ones, and its slab's moments needn't cancel", "with spins started as in the bulk, the joined cell has −0.9 µB, and its parts 0.0"], "moments_of_the_structures_atoms_bohr_magnetons": [-0.07, -4.18, -0.02, 0.02, 4.2, 0.03, -0.03, -4.2, -0.03, 0.03, 4.2, 0.03, -0.03, -4.2, -0.03, 0.03, 4.2, 0.03, -0.03, -4.18, -0.03, 0.05, 4.03, 0.08, -0.07, -4.18, -0.02, 0.02, 4.2, 0.03, -0.03, -4.2, -0.03, 0.03, 4.2, 0.03, -0.03, -4.2, -0.03, 0.03, 4.2, 0.02, -0.03, -4.2, -0.03, 0.04, 4.03, 0.05, -0.07, -4.18, -0.02, 0.02, 4.2, 0.03, -0.03, -4.2, -0.03, 0.03, 4.2, 0.03, -0.03, -4.2, -0.03, 0.03, 4.2, 0.02, -0.03, -4.2, -0.02, 0.04, 4.09, 0.05, -0.02, -0.02, -0.0, 0.01, -0.01, 0.0, 0.0, -0.01, -0.01, -0.0, -0.0, 0.01, 0.01, -0.01, -0.0, -0.02, -0.03, -0.01, -0.01, -0.01, 0.01, 0.02, -0.0, 0.01, 0.0, -0.01, -0.0, -0.01, 0.0, 0.0, -0.0, 0.01, -0.01, 0.01, -0.0, -0.02, 0.07, -0.12, -0.01, -0.01], "structure": {"cell_A": [[0.0, 4.835, 0.0], [-9.869, 0.0, 0.0], [0.0, 0.0, 44.8]], "symbols": "F Mn F F Mn F F Mn F F Mn F F Mn F F Mn F F Mn F F Mn F F Mn F F Mn F F Mn F F Mn F F Mn F F Mn F F Mn F F Mn F F Mn F F Mn F F Mn F F Mn F F Mn F F Mn F F Mn F F Mn F Mo Mo Si Mo Mo Mo Si Mo Mo Mo Si Mo Mo Mo Si Mo Mo Mo Si Mo Mo Mo Si Mo Mo Mo Si Mo Mo Mo Si Mo Mo Mo Si Mo Mo Mo Si Mo", "substrate_atoms": 72, "positions_from_the_learned_potential_A": [[-6.58, 1.47, 7.01], [-4.93, 2.42, 7.95], [-6.58, 3.37, 8.9], [-4.93, 0.95, 9.42], [-6.58, 4.84, 10.37], [-4.93, 3.89, 11.32], [-6.58, 1.47, 11.84], [-4.93, 2.42, 12.79], [-6.58, 3.37, 13.74], [-4.93, 0.95, 14.26], [-6.58, 4.84, 15.21], [-4.93, 3.89, 16.16], [-6.58, 1.47, 16.68], [-4.93, 2.42, 17.63], [-6.58, 3.37, 18.57], [-4.93, 0.95, 19.09], [-6.58, 0.0, 20.04], [-4.93, 3.89, 20.99], [-6.58, 1.47, 21.51], [-4.93, 2.42, 22.46], [-6.58, 3.37, 23.41], [-4.93, 0.95, 23.93], [-6.58, 0.0, 24.88], [-4.93, 3.89, 25.83], [-3.29, 1.47, 7.01], [-1.64, 2.42, 7.95], [-3.29, 3.37, 8.9], [-1.64, 0.95, 9.42], [-3.29, 4.84, 10.37], [-1.64, 3.89, 11.32], [-3.29, 1.47, 11.84], [-1.64, 2.42, 12.79], [-3.29, 3.37, 13.74], [-1.64, 0.95, 14.26], [-3.29, 4.84, 15.21], [-1.64, 3.89, 16.16], [-3.29, 1.47, 16.68], [-1.64, 2.42, 17.63], [-3.29, 3.37, 18.57], [-1.64, 0.95, 19.09], [-3.29, 0.0, 20.04], [-1.64, 3.89, 20.99], [-3.29, 1.47, 21.51], [-1.64, 2.42, 22.46], [-3.29, 3.37, 23.41], [-1.64, 0.95, 23.93], [-3.29, 0.0, 24.88], [-1.64, 3.89, 25.83], [0.0, 1.47, 7.01], [-8.22, 2.42, 7.95], [0.0, 3.37, 8.9], [-8.22, 0.95, 9.42], [0.0, 4.84, 10.37], [-8.22, 3.89, 11.32], [0.0, 1.47, 11.84], [-8.22, 2.42, 12.79], [0.0, 3.37, 13.74], [-8.22, 0.95, 14.26], [0.0, 4.84, 15.21], [-8.22, 3.89, 16.16], [0.0, 1.47, 16.68], [-8.22, 2.42, 17.63], [0.0, 3.37, 18.57], [-8.22, 0.95, 19.09], [0.0, 0.0, 20.04], [-8.22, 3.89, 20.99], [0.0, 1.47, 21.51], [-8.22, 2.42, 22.46], [0.0, 3.37, 23.41], [-8.22, 0.95, 23.93], [0.0, 0.0, 24.88], [-8.22, 3.89, 25.83], [-9.86, 3.68, 37.68], [-9.85, 1.18, 37.68], [-7.39, 0.02, 37.79], [-7.39, 2.43, 36.85], [-8.62, 0.01, 35.42], [-6.16, 0.02, 35.42], [-9.86, 2.43, 35.43], [-7.39, 2.43, 34.29], [-9.86, 3.64, 33.04], [-9.86, 1.22, 33.04], [-7.39, 0.01, 33.04], [-7.38, 2.43, 31.85], [-8.62, 0.01, 30.64], [-6.16, 0.01, 30.61], [-9.86, 2.41, 30.62], [-7.38, 2.43, 29.36], [-9.86, 3.65, 28.33], [-9.86, 1.2, 28.16], [-7.37, 0.02, 28.24], [-7.59, 2.25, 27.03], [-4.92, 3.68, 37.68], [-4.92, 1.18, 37.68], [-2.45, 0.02, 37.79], [-2.45, 2.43, 36.85], [-3.69, 0.01, 35.42], [-1.23, 0.02, 35.42], [-4.92, 2.43, 35.43], [-2.46, 2.43, 34.29], [-4.92, 3.64, 33.04], [-4.92, 1.22, 33.04], [-2.46, 0.01, 33.04], [-2.46, 2.43, 31.85], [-3.7, 0.01, 30.6], [-1.23, 0.01, 30.64], [-4.92, 2.43, 30.59], [-2.47, 2.43, 29.36], [-4.92, 3.61, 28.1], [-4.92, 1.2, 28.2], [-2.48, 0.02, 28.24], [-2.27, 2.25, 27.03]], "relaxed_positions_A": [[-6.58, 1.47, 7.01], [-4.93, 2.42, 7.95], [-6.58, 3.37, 8.9], [-4.93, 0.95, 9.42], [-6.58, 4.84, 10.37], [-4.93, 3.89, 11.32], [-6.58, 1.47, 11.84], [-4.93, 2.42, 12.79], [-6.58, 3.37, 13.74], [-4.93, 0.95, 14.26], [-6.58, 4.84, 15.21], [-4.93, 3.89, 16.16], [-6.58, 1.47, 16.68], [-4.93, 2.42, 17.63], [-6.58, 3.37, 18.57], [-4.93, 0.95, 19.09], [-6.58, 0.0, 20.04], [-4.94, 3.77, 20.82], [-6.66, 1.4, 21.58], [-4.93, 2.36, 22.34], [-6.48, 3.56, 23.09], [-4.94, 0.86, 23.82], [-6.4, -0.18, 24.9], [-4.93, 3.1, 25.21], [-3.29, 1.47, 7.01], [-1.64, 2.42, 7.95], [-3.29, 3.37, 8.9], [-1.64, 0.95, 9.42], [-3.29, 4.84, 10.37], [-1.64, 3.89, 11.32], [-3.29, 1.47, 11.84], [-1.64, 2.42, 12.79], [-3.29, 3.37, 13.74], [-1.64, 0.95, 14.26], [-3.29, 4.84, 15.21], [-1.64, 3.89, 16.16], [-3.29, 1.47, 16.68], [-1.64, 2.42, 17.63], [-3.29, 3.37, 18.57], [-1.64, 0.95, 19.09], [-3.29, 0.0, 20.04], [-1.64, 3.81, 20.9], [-3.21, 1.39, 21.58], [-1.65, 2.49, 22.5], [-3.39, 3.56, 23.08], [-1.78, 1.0, 24.2], [-3.47, -0.17, 24.89], [-1.73, 3.35, 24.88], [0.0, 1.47, 7.01], [-8.22, 2.42, 7.95], [0.0, 3.37, 8.9], [-8.22, 0.95, 9.42], [0.0, 4.84, 10.37], [-8.22, 3.89, 11.32], [0.0, 1.47, 11.84], [-8.22, 2.42, 12.79], [0.0, 3.37, 13.74], [-8.22, 0.95, 14.26], [0.0, 4.84, 15.21], [-8.22, 3.89, 16.16], [0.0, 1.47, 16.68], [-8.22, 2.42, 17.63], [0.0, 3.37, 18.57], [-8.22, 0.95, 19.09], [0.0, 0.0, 20.04], [-8.23, 3.81, 20.9], [0.0, 1.41, 21.69], [-8.22, 2.49, 22.51], [-0.0, 3.68, 23.11], [-8.09, 1.0, 24.21], [-0.0, -0.13, 24.92], [-8.15, 3.35, 24.88], [-9.88, 3.27, 37.06], [-9.87, 0.76, 37.06], [-7.41, -0.4, 37.18], [-7.41, 2.02, 36.24], [-8.64, -0.4, 34.8], [-6.18, -0.4, 34.8], [-9.88, 2.02, 34.81], [-7.41, 2.02, 33.67], [-9.88, 3.22, 32.42], [-9.88, 0.81, 32.42], [-7.41, -0.4, 32.42], [-7.39, 2.01, 31.23], [-8.64, -0.4, 30.0], [-6.18, -0.41, 29.96], [-9.88, 2.02, 30.02], [-7.41, 2.02, 28.75], [-9.88, 3.24, 27.68], [-9.88, 0.79, 27.64], [-7.42, -0.38, 27.54], [-7.59, 2.0, 26.36], [-4.94, 3.27, 37.06], [-4.94, 0.76, 37.06], [-2.47, -0.4, 37.18], [-2.47, 2.02, 36.24], [-3.71, -0.4, 34.8], [-1.25, -0.4, 34.8], [-4.94, 2.02, 34.81], [-2.48, 2.02, 33.67], [-4.94, 3.22, 32.42], [-4.94, 0.81, 32.42], [-2.48, -0.4, 32.42], [-2.5, 2.01, 31.23], [-3.71, -0.41, 29.96], [-1.25, -0.4, 30.0], [-4.94, 2.03, 29.94], [-2.48, 2.02, 28.75], [-4.94, 3.22, 27.44], [-4.94, 0.78, 27.58], [-2.47, -0.37, 27.54], [-2.29, 2.0, 26.36]], "largest_force_eV_per_A": 0.035}, "run_times": ["structure search with the learned potential PET-MAD and D3 (112 atoms): 166 s on 16 vCPUs (Intel Xeon).", "r²SCAN+rVV10 potentials and edges of a bulk crystal in our DFT code (6 atoms): 6 s on 16 vCPUs (AMD EPYC).", "HSE06 band edges of a bulk crystal in our DFT code (6 atoms): 20 s on 16 vCPUs (Intel Xeon).", "r²SCAN+rVV10 relaxation of a slab in our DFT code, 7 runs (40 to 112 atoms): 59 to 2,569 s each on 16 vCPUs (Intel Xeon).", "r²SCAN+rVV10 single point of a slab in our DFT code, 2 runs (112 atoms): 385 to 678 s each on 60 vCPUs (AMD EPYC, Intel Xeon).", "r²SCAN+rVV10 single point of a slab in our DFT code, 3 runs (40 to 72 atoms): 40 to 142 s each on 16 vCPUs (AMD EPYC, Intel Xeon)."]}